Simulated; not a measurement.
{"formula": "TiNi5Sb", "space_group": "P4/mmm", "property": "plasma frequency and Fermi velocity", "method": {"name": "r²SCAN", "program": "The DFT code and BoltzTraP2 26.3.1", "known_error": "In our tests on 28 metals, its plasma frequencies missed the measured ones by 13% in the median and were mostly too high, most of all in the magnets Fe and FeSn, at 1.7 and 2.6 times the measured."}, "notes": ["BoltzTraP2 interpolated the bands from 216 irreducible k-points. The sums over the Fermi surface are at 300 K, without spin–orbit coupling. The plasma frequency is Drude's, unscreened. All electrons are taken to have one mean free path λ, which isn't calculated. Correlations that make electrons heavier are left out."], "values": {"plasma_frequency_eV": 2.24, "rms_fermi_velocity_1e5_m_per_s": 1.95, "resistivity_times_mean_free_path_1e-16_ohm_m2": 23.2, "lowest_plasma_frequency_eV": 1.89, "highest_plasma_frequency_eV": 2.39, "resistivity_times_mean_free_path_along_best_axis_1e-16_ohm_m2": 20.3, "resistivity_times_mean_free_path_along_worst_axis_1e-16_ohm_m2": 33.0}, "structure": {"cell": {"a": 3.592, "c": 7.189}, "sites": [["Ti", "1a", 0, 0, 0], ["Ni", "1c", 0.5, 0.5, 0], ["Ni", "4i", 0, 0.5, 0.2452], ["Sb", "1d", 0.5, 0.5, 0.5]], "relaxed_in": "r²SCAN", "starting_structure": "a guess, made by putting other elements into a known structure and scaling its cell"}, "ground_state": {"method": "r²SCAN", "program": "dft", "energy_above_hull_meV_per_atom": 99, "magnetic_order": "none"}, "notes_on_the_results": {"notes": ["The plasma frequency is 2.39 eV in the ab plane and 1.89 along c, with a root mean square of 2.24. On their own k-mesh, these sums have 0.67 states per eV and atom at the Fermi level.", "The resistivity times λ is 20.3 × 10⁻¹⁶ Ω m² in the ab plane and 33.0 along c, with a harmonic mean of 23.2."]}, "run_times": {"this_property": ["r²SCAN single point with band energies, 2 runs (7 atoms, 486 k-points): 12 s (bands at 90 k-points) and 17 s (bands at 216 k-points) on 4 vCPUs (AMD EPYC).", "r²SCAN single point with band energies (7 atoms, 486 k-points, bands at 320 k-points): 8 s on 16 vCPUs (AMD EPYC).", "BoltzTraP2, band interpolation and Boltzmann transport, 2 runs (7 atoms, 6 bands): 6 s (216 irreducible k-points) and 7 s (90 irreducible k-points) on 4 vCPUs (AMD EPYC).", "Together these used 4.9 vCPU-minutes."]}}